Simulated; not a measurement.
{"series": "Paramagnetic pairs with Sr on a site of Hf in Hf₀.₅Zr₀.₅O₂ in hafnia's polar orthorhombic form, with Hf and Zr in alternate (001) planes, at the charge -2", "what_changes": "its partner (a small v is a vacancy)", "about": "These values are gathered from the members' own records, and the series may have further members that aren't given here. A pair of members is compared in the methods that have both. The methods disagree on it if two put it in opposite orders, each by more than any stated margin, and it's otherwise too close to tell if one is within that margin. Signs are counted likewise. A percentage is null where the mean size is within the margin. Agreement between methods doesn't show that they're right.", "quantities": [{"quantity": "the principal hyperfine coupling of ¹⁷⁷Hf, for the shell and along the axis where it's largest in HSE06, in MHz", "methods_and_checks": ["These are calculated by DFT in VASP, in HSE06, a dielectric-dependent PBE0, r²SCAN and PBEsol, all at HSE06's static structure, with no spin–orbit coupling. Even in the hybrids, a small isotropic part can be off by tens of per cent or more for that reason, as each record's tests on radicals show. Each cell has one k-point. For the same spin density a coupling goes as 1/S. Against measured couplings, HSE06's median error in size was 7% for nuclei other than transition-metal guests' own, which passed our check, and 39% for those, which missed it: d³ and d⁵ ions were too small, and the d⁷ and d⁸ ions of Co, Ni and Cu too large."], "members": [{"member": "Ta_Hf, S = 1/2", "note": "a small coupling of Zr is rough; the PAW file's error in its metal's a is large", "HSE06": 3.33, "DD-PBE0": 3.32, "r²SCAN": 2.75, "PBEsol": 2.78}, {"member": "W_Hf, S = 1", "note": "a small coupling of Zr is rough; the PAW file's error in its metal's a is large", "HSE06": 7.69, "DD-PBE0": 7.92, "r²SCAN": 7.73, "PBEsol": 9.33}], "agreement": {"margin": 1.0, "all methods": {"on_each_member's_sign": {"agree": 2, "disagree": 0}, "on_each_pair's_order": {"agree": 1, "disagree": 0}}, "DD-PBE0 against HSE06": {"on_each_member's_sign": {"agree": 2, "disagree": 0}, "on_each_pair's_order": {"agree": 1, "disagree": 0}, "mean_difference": 0.11, "mean_absolute_difference_as_percent_of_the_mean_size": 2.2, "mean_absolute_difference_in_changes_between_members_as_percent_of_their_mean_size": 5.5}, "r²SCAN against HSE06": {"on_each_member's_sign": {"agree": 2, "disagree": 0}, "on_each_pair's_order": {"agree": 1, "disagree": 0}, "mean_difference": -0.27, "mean_absolute_difference_as_percent_of_the_mean_size": 5.6, "mean_absolute_difference_in_changes_between_members_as_percent_of_their_mean_size": 14.2}, "PBEsol against HSE06": {"on_each_member's_sign": {"agree": 2, "disagree": 0}, "on_each_pair's_order": {"agree": 1, "disagree": 0}, "mean_difference": 0.545, "mean_absolute_difference_as_percent_of_the_mean_size": 19.9, "mean_absolute_difference_in_changes_between_members_as_percent_of_their_mean_size": 50.2}}}, {"quantity": "the principal hyperfine coupling of ¹⁷O, for the shell and along the axis where it's largest in HSE06, in MHz", "methods_and_checks": ["These are calculated by DFT in VASP, in HSE06, a dielectric-dependent PBE0, r²SCAN and PBEsol, all at HSE06's static structure, with no spin–orbit coupling. Even in the hybrids, a small isotropic part can be off by tens of per cent or more for that reason, as each record's tests on radicals show. Each cell has one k-point. For the same spin density a coupling goes as 1/S. Against measured couplings, HSE06's median error in size was 7% for nuclei other than transition-metal guests' own, which passed our check, and 39% for those, which missed it: d³ and d⁵ ions were too small, and the d⁷ and d⁸ ions of Co, Ni and Cu too large."], "members": [{"member": "Ta_Hf, S = 1/2", "note": "a small coupling of Zr is rough; the PAW file's error in its metal's a is large", "HSE06": 8.49, "DD-PBE0": 8.18, "r²SCAN": 3.88, "PBEsol": 7.35}, {"member": "W_Hf, S = 1", "note": "a small coupling of Zr is rough; the PAW file's error in its metal's a is large", "HSE06": -6.11, "DD-PBE0": -6.03, "r²SCAN": -9.63, "PBEsol": -5.02}], "agreement": {"margin": 1.0, "all methods": {"on_each_member's_sign": {"agree": 2, "disagree": 0}, "on_each_pair's_order": {"agree": 1, "disagree": 0}}, "DD-PBE0 against HSE06": {"on_each_member's_sign": {"agree": 2, "disagree": 0}, "on_each_pair's_order": {"agree": 1, "disagree": 0}, "mean_difference": -0.115, "mean_absolute_difference_as_percent_of_the_mean_size": 2.7, "mean_absolute_difference_in_changes_between_members_as_percent_of_their_mean_size": 2.7}, "r²SCAN against HSE06": {"on_each_member's_sign": {"agree": 2, "disagree": 0}, "on_each_pair's_order": {"agree": 1, "disagree": 0}, "mean_difference": -4.07, "mean_absolute_difference_as_percent_of_the_mean_size": 55.7, "mean_absolute_difference_in_changes_between_members_as_percent_of_their_mean_size": 7.5}, "PBEsol against HSE06": {"on_each_member's_sign": {"agree": 2, "disagree": 0}, "on_each_pair's_order": {"agree": 1, "disagree": 0}, "mean_difference": -0.025, "mean_absolute_difference_as_percent_of_the_mean_size": 15.3, "mean_absolute_difference_in_changes_between_members_as_percent_of_their_mean_size": 15.3}}}, {"quantity": "the principal hyperfine coupling of ⁹¹Zr, for the shell and along the axis where it's largest in HSE06, in MHz", "methods_and_checks": ["These are calculated by DFT in VASP, in HSE06, a dielectric-dependent PBE0, r²SCAN and PBEsol, all at HSE06's static structure, with no spin–orbit coupling. Even in the hybrids, a small isotropic part can be off by tens of per cent or more for that reason, as each record's tests on radicals show. Each cell has one k-point. For the same spin density a coupling goes as 1/S. Against measured couplings, HSE06's median error in size was 7% for nuclei other than transition-metal guests' own, which passed our check, and 39% for those, which missed it: d³ and d⁵ ions were too small, and the d⁷ and d⁸ ions of Co, Ni and Cu too large."], "members": [{"member": "Ta_Hf, S = 1/2", "note": "a small coupling of Zr is rough; the PAW file's error in its metal's a is large", "HSE06": -11.9, "DD-PBE0": -12.0, "r²SCAN": -9.66, "PBEsol": -9.32}, {"member": "W_Hf, S = 1", "note": "a small coupling of Zr is rough; the PAW file's error in its metal's a is large", "HSE06": -6.47, "DD-PBE0": -6.47, "r²SCAN": -5.69, "PBEsol": -7.14}], "agreement": {"margin": 1.0, "all methods": {"on_each_member's_sign": {"agree": 2, "disagree": 0}, "on_each_pair's_order": {"agree": 1, "disagree": 0}}, "DD-PBE0 against HSE06": {"on_each_member's_sign": {"agree": 2, "disagree": 0}, "on_each_pair's_order": {"agree": 1, "disagree": 0}, "mean_difference": -0.05, "mean_absolute_difference_as_percent_of_the_mean_size": 0.5, "mean_absolute_difference_in_changes_between_members_as_percent_of_their_mean_size": 1.8}, "r²SCAN against HSE06": {"on_each_member's_sign": {"agree": 2, "disagree": 0}, "on_each_pair's_order": {"agree": 1, "disagree": 0}, "mean_difference": 1.51, "mean_absolute_difference_as_percent_of_the_mean_size": 16.4, "mean_absolute_difference_in_changes_between_members_as_percent_of_their_mean_size": 26.9}, "PBEsol against HSE06": {"on_each_member's_sign": {"agree": 2, "disagree": 0}, "on_each_pair's_order": {"agree": 1, "disagree": 0}, "mean_difference": 0.955, "mean_absolute_difference_as_percent_of_the_mean_size": 17.7, "mean_absolute_difference_in_changes_between_members_as_percent_of_their_mean_size": 59.9}}}]}